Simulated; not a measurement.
{"formula": "RaLuCuSe3", "space_group": "Cmcm", "property": "orbital make-up of the electronic states", "method": {"name": "r²SCAN+rVV10, with Löwdin's projections of the states", "program": "our DFT code", "known_error": "In our tests on 61 crystals, our DFT code and VASP agreed within 0.05 eV on a centre and 1 point on a share nine times in ten, but another choice of orbitals often changes a share by 10 to 60% of itself, and typically moves a centre by 0.1 eV, or by 0.3 for an early metal's d and 0.7 for a metal's p."}, "notes": ["Our DFT code projects the states on free atoms' orbitals, made orthogonal by Löwdin's method, and our own script averages over energy, so counts and shares are approximate.", "A shell's centre is the mean energy of the middle 80% of its filled states, over all its element's atoms, and its marks are the means around their 10% and 90% points. Its count includes its share of the bonds, so a formally empty shell has one too.", "Energies are from the valence-band top, and states are counted down to −12 eV, or −17 for Lu 5d and Se 4p. A shell may have gaps between its marks, so its centre is a mean and needn't be a level. Weight in a distant band can pull a mark far out, and the centre too.", "The shares of the highest filled and the lowest empty state are means over any states that are degenerate with them. Those within 0.3 eV can differ, since a flatter band nearby can outweigh that state.", "The rest of the states lies in shells that aren't named, such as most elements' outer s, or in no orbital, as between the atoms. Most metals' empty p shells aren't projected on, so their neighbours' counts and shares take in part of that weight.", "The empty d shell of Ra is projected on for the shares, and not for the counts.", "The d shells of Ra and Lu are wide enough to take in part of the neighbours' states, so their weight in the filled states can be too high.", "r²SCAN puts Lu's filled 4f levels too high, so their centre is too shallow.", "These states are calculated without spin–orbit coupling, which would split Lu 4f and Se 4p.", "The remaining notes are on the crystal's structure and ground state.", "Nearly all the compounds of Ra from which the hull is built are copies of like elements' compounds, so a missing competing phase is likelier than usual.", "r²SCAN+rVV10 puts Cu's and Ag's filled d levels too high, so such a compound's gap is typically 0.6 to 1.1 eV too narrow, and can close."], "values": {"filled_shells": {"Lu 5d": {"electrons_per_atom": 2.0, "centre_eV": null, "lower_mark_eV": null, "upper_mark_eV": -1.2}, "Lu 4f": {"electrons_per_atom": 14.0, "centre_eV": -4.93, "lower_mark_eV": -5.0, "upper_mark_eV": -4.9}, "Cu 3d": {"electrons_per_atom": 9.8, "centre_eV": -1.89, "lower_mark_eV": -3.3, "upper_mark_eV": -0.7}, "Se 4p": {"electrons_per_atom": 5.0, "centre_eV": -2.88, "lower_mark_eV": -4.6, "upper_mark_eV": -0.9}}, "shares_within_0.3_eV_of_the_valence_band_top_percent": {"Se 4p": 58, "Cu 3d": 37, "Lu 5d": 2, "Ra 6d": 1, "the rest": 2}, "shares_within_0.3_eV_of_the_conduction_band_bottom_percent": {"Lu 5d": 43, "Ra 6d": 40, "Se 4p": 5, "Cu 3d": 4, "the rest": 8}, "shares_of_the_highest_filled_state_percent": {"Se 4p": 64, "Cu 3d": 34, "the rest": 1}, "shares_of_the_lowest_empty_state_percent": {"Lu 5d": 42, "Ra 6d": 41, "Cu 3d": 6, "Se 4p": 3, "the rest": 8}}, "structure": {"cell": {"a": 4.132, "b": 14.198, "c": 10.471}, "sites": [["Ra", "4c", 0, 0.2548, 0.25], ["Lu", "4a", 0, 0, 0], ["Cu", "4c", 0, 0.5348, 0.25], ["Se", "4c", 0, 0.9377, 0.25], ["Se", "8f", 0, 0.3698, 0.5554]], "relaxed_in": "r²SCAN+rVV10", "starting_structure": "a guess, made by putting other elements into another crystal's structure, with its cell estimated from like compounds, by learned potentials and a fit to DFT's volumes"}, "ground_state": {"method": "r²SCAN+rVV10", "program": "our DFT code", "energy_above_hull_meV_per_atom": 0, "magnetic_order": "none"}, "notes_on_the_results": {"notes": ["Part of Lu 5d lies far down, among the s bands, which pull its lower mark down to −12.9 eV, and can pull its centre too, which comes out at −4.18 eV, so neither is given as a value."]}, "run_times": {"this_property": ["Our DFT code, r²SCAN+rVV10 single point with density of states, 2 runs (12 atoms, 147 k-points, 1,176-point k-mesh for the density of states): 1.7 to 1.8 min each on 16 vCPUs (Intel Xeon).", "Of these, the runs added for the analysis of the shells (methods run: r²SCAN+rVV10) used 28 vCPU-minutes.", "Of these, the runs added for the analysis of the band edges (methods run: r²SCAN+rVV10) used 27 vCPU-minutes.", "A calculation may also rest on runs that weren't added for it."]}}